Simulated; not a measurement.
{"formula": "RbAcW2O8", "space_group": "C2/m", "property": "Bader charges", "method": {"name": "r²SCAN, with Bader's analysis of the density", "program": "our DFT code", "known_error": "In our tests on over 100 crystals, our DFT code's and VASP's mean charges of an element differed by 0.01 e in the median, and by about 0.3 e at most, in perchlorates, where our DFT code's match a calculation with all the electrons."}, "notes": ["Sites are numbered by element in the order of the structure's list, and are given only where an element's atoms differ by 0.05 e or more.", "A Bader charge is not an oxidation state: in a salt it's usually smaller, and in an alloy it also counts how the atoms share the space.", "Our own script averages the atoms' charges, and gives any maximum of the density on a bond between two like atoms of a non-metal or metalloid to those atoms.", "The values leave out spin–orbit coupling.", "The remaining notes are on the crystal's structure and ground state.", "In a wide-gap oxide of Ti, V, Nb, Ta, Mo or W, the gap in r²SCAN is typically 0 to 15% below the measured edge of absorption, by our tests."], "values": {"mean_charges_e": {"Rb": 0.89, "Ac": 2.43, "W": 3.07, "O": -1.18}, "charges_of_unlike_sites_e": {"O1": -1.22, "O2": -1.26, "O3": -1.11, "O4": -1.13, "O5": -1.24}, "mean_basin_volumes_Å3": {"Rb": 24.9, "Ac": 21.3, "W": 9.1, "O": 15.1}}, "structure": {"cell": {"a": 10.593, "b": 11.164, "c": 7.784, "beta": 126.54}, "sites": [["Rb", "4i", 0.188, 0, 0.5328], ["Ac", "4g", 0, 0.1995, 0], ["W", "4h", 0, 0.3392, 0.5], ["W", "4i", 0.302, 0, 0.0681], ["O", "4i", 0.0862, 0, 0.9108], ["O", "4i", 0.4873, 0, 0.6555], ["O", "8j", 0.045, 0.2423, 0.3627], ["O", "8j", 0.1705, 0.3774, 0.0527], ["O", "8j", 0.2122, 0.3766, 0.7293]], "relaxed_in": "r²SCAN", "starting_structure": "a guess, made by putting other elements into another crystal's structure, and relaxing or resizing it with learned potentials"}, "ground_state": {"method": "r²SCAN", "program": "our DFT code", "energy_above_hull_meV_per_atom": 0, "magnetic_order": "none"}, "run_times": {"this_property": ["Our DFT code, r²SCAN single point with Bader charges (24 atoms, 120 k-points): 34 s on 16 vCPUs (Intel Xeon)."]}}